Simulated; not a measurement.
{"material": "amorphous Al₄₂La₄₀Si₁₈ oxide", "family": "silicate, aluminate and oxynitride glasses", "design": {"Al": 42, "Mg": 0, "Sr": 0, "La": 40, "Y": 0, "Sc": 0, "Ta": 0, "Ti": 0, "nitrogen": 0}, "nominal_atomic_percent": {"Al": 16.22, "La": 15.44, "Si": 6.95, "O": 61.39}, "method": "One small cell of this glass, which a learned potential quenched from the melt. r²SCAN in the DFT code relaxed the atoms without spin, in a cell whose volume the potential had set, and HSE06 was run on the result. A gap lies between a cell's highest filled and lowest empty levels at Γ, so tail and defect states count. The formation energy is from the elements' crystals and O₂ and N₂ molecules, with no correction. The quench is many orders of magnitude faster than any real melt's, and the glass has no hydrogen or pores, so a deposited film may be denser or lighter. This composition may crystallise or unmix when it is really melted.", "check_against_measurements": "None of these values has been checked against measurements.", "atoms_in_the_cell": {"Al": 12, "La": 12, "O": 48, "Si": 6}, "shows_crystalline_order": false, "formation_energy_ev_per_atom": -3.352, "r2scan_gap_ev": 4.206, "hse06_gap_ev": 5.325, "relaxation": {"converged": true, "steps": 6, "energy_change_ev": -0.112, "largest_force_left_ev_per_angstrom": 0.04}, "structure_from_the_learned_potential": {"cubic_cell_side_angstrom": 10.364, "positions_angstrom": {"Al": [[6.121, 7.185, 2.266], [3.301, 7.772, 3.585], [4.731, 9.49, 1.163], [5.956, 6.584, 5.52], [8.099, 5.564, 0.896], [1.987, 2.744, 8.488], [2.71, 0.055, 9.759], [0.172, 2.903, 5.984], [8.245, 8.05, 4.478], [7.27, 8.15, 9.856], [5.558, 2.289, 1.765], [4.21, 4.673, 3.754]], "La": [[0.892, 5.615, 3.072], [8.391, 4.589, 7.707], [9.695, 0.445, 8.35], [2.605, 1.937, 2.216], [7.583, 4.024, 4.036], [3.688, 5.12, 0.262], [8.62, 10.283, 1.794], [0.74, 7.396, 9.588], [6.096, 0.374, 8.206], [2.245, 9.847, 6.164], [2.503, 5.452, 6.588], [5.636, 10.322, 4.576]], "O": [[7.602, 2.249, 8.776], [8.508, 6.894, 10.123], [5.263, 1.598, 6.238], [7.977, 9.731, 9.482], [5.437, 3.316, 3.207], [3.093, 6.144, 4.186], [9.059, 9.588, 4.298], [5.612, 5.996, 3.821], [7.019, 5.324, 6.059], [4.634, 6.728, 6.675], [8.427, 4.153, 10.228], [6.35, 8.686, 0.926], [9.789, 8.638, 7.302], [2.816, 2.036, 7.052], [0.354, 2.855, 7.774], [9.443, 1.578, 0.197], [2.881, 4.209, 2.576], [8.952, 5.117, 2.395], [5.041, 0.59, 2.22], [4.278, 9.279, 7.331], [1.101, 4.094, 5.112], [4.364, 2.901, 0.684], [4.454, 7.971, 2.24], [3.293, 1.413, 4.56], [6.355, 5.826, 1.153], [4.037, 3.894, 5.417], [2.094, 1.683, 9.873], [1.49, 7.591, 6.069], [4.464, 10.223, 9.906], [0.08, 8.894, 0.975], [9.45, 6.946, 5.134], [1.612, 9.651, 8.641], [8.867, 3.389, 5.837], [7.664, 7.821, 2.869], [2.679, 4.318, 8.708], [7.175, 2.106, 1.148], [10.338, 6.078, 7.536], [7.898, 0.41, 6.424], [10.335, 1.141, 5.609], [6.702, 8.174, 5.334], [1.574, 6.041, 0.819], [7.997, 1.444, 3.917], [6.073, 7.889, 8.597], [3.423, 7.149, 8.92], [1.655, 8.145, 3.015], [2.65, 9.704, 1.1], [0.805, 0.389, 2.622], [3.77, 9.049, 4.638]], "Si": [[3.858, 2.314, 5.8], [8.821, 0.642, 5.104], [10.284, 7.358, 6.482], [8.17, 2.543, 10.285], [1.272, 9.345, 1.984], [4.574, 7.785, 7.956]]}}, "structure_relaxed_by_dft": {"cubic_cell_side_angstrom": 10.364, "positions_angstrom": {"Al": [[6.131, 7.19, 2.267], [3.283, 7.756, 3.601], [4.742, 9.481, 1.171], [5.946, 6.591, 5.538], [8.071, 5.553, 0.913], [2.007, 2.75, 8.511], [2.729, 0.075, 9.769], [0.157, 2.916, 5.989], [8.228, 8.055, 4.482], [7.247, 8.126, 9.839], [5.57, 2.271, 1.758], [4.222, 4.656, 3.75]], "La": [[0.878, 5.63, 3.035], [8.412, 4.626, 7.751], [9.693, 0.469, 8.35], [2.645, 1.927, 2.233], [7.565, 4.054, 4.097], [3.708, 5.099, 0.275], [8.603, 10.269, 1.805], [0.817, 7.418, 9.548], [6.099, 0.382, 8.214], [2.141, 9.847, 6.159], [2.501, 5.434, 6.572], [5.577, 10.308, 4.618]], "O": [[7.667, 2.207, 8.776], [8.464, 6.849, 10.088], [5.307, 1.642, 6.247], [7.981, 9.697, 9.465], [5.435, 3.3, 3.193], [3.094, 6.111, 4.149], [9.029, 9.599, 4.295], [5.637, 5.969, 3.846], [7.004, 5.344, 6.122], [4.599, 6.751, 6.66], [8.375, 4.126, 10.257], [6.348, 8.665, 0.921], [9.922, 8.716, 7.194], [2.852, 2.041, 7.078], [0.385, 2.847, 7.772], [9.464, 1.568, 0.223], [2.892, 4.194, 2.541], [8.941, 5.115, 2.409], [5.054, 0.573, 2.251], [4.258, 9.316, 7.305], [1.088, 4.079, 5.087], [4.371, 2.876, 0.683], [4.47, 7.977, 2.281], [3.325, 1.396, 4.601], [6.319, 5.821, 1.159], [4.03, 3.89, 5.417], [2.097, 1.696, 9.901], [1.505, 7.548, 5.951], [4.483, 10.235, 9.918], [0.083, 8.896, 0.97], [9.418, 6.937, 5.129], [1.624, 9.679, 8.652], [8.863, 3.439, 5.898], [7.673, 7.815, 2.865], [2.692, 4.334, 8.709], [7.168, 2.035, 1.121], [0.009, 6.12, 7.516], [7.887, 0.407, 6.422], [10.314, 1.152, 5.626], [6.686, 8.178, 5.333], [1.588, 6.046, 0.794], [8.027, 1.488, 3.927], [6.017, 7.897, 8.599], [3.357, 7.191, 8.877], [1.653, 8.126, 2.98], [2.657, 9.706, 1.103], [0.819, 0.379, 2.639], [3.707, 9.036, 4.662]], "Si": [[3.882, 2.316, 5.828], [8.809, 0.648, 5.106], [10.313, 7.365, 6.424], [8.183, 2.515, 10.296], [1.276, 9.348, 1.976], [4.529, 7.816, 7.926]]}}, "run_times": ["a learned potential's quench at 7 K/ps in LAMMPS, 4 melts to a run, 4 runs (399 to 401 atoms): 3,274 to 3,332 s each on 4 vCPUs (AMD EPYC).", "a learned potential's quench of 6 small cells in LAMMPS (80 atoms): 179 s on 4 vCPUs (AMD EPYC).", "r²SCAN relaxation, 6 runs (78 to 80 atoms): 21 to 106 s each on 16 vCPUs (AMD EPYC, Intel Xeon).", "r²SCAN single point, 6 runs (78 to 80 atoms): 8 to 23 s each on 16 vCPUs (Intel Xeon).", "HSE06 single point, 6 runs (78 to 80 atoms): 14 to 28 s each on 16 vCPUs (AMD EPYC, Intel Xeon)."]}